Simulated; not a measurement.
{"formula": "Li4RaN2", "space_group": "I4_1/amd", "property": "effective masses", "method": {"name": "r²SCAN without spin–orbit coupling or phonons, as the bare bands' conductivity masses, averaged over each edge's carriers at 300 K", "program": "The DFT code and BoltzTraP2 26.3.1"}, "notes": ["A carrier's mass is the harmonic mean over directions.", "The distance to the next band is the least at one k-point, among the states within 0.1 eV of the edge.", "Coordinates of k are in the reciprocal axes of the conventional cell.", "The remaining notes are on the crystal's structure and ground state.", "Nearly all the compounds of Ra from which the hull is built are copies of like elements' compounds, so a missing competing phase is likelier than usual."], "caution": "Some of these results are doubtful; see the notes after them.", "structure": {"origin_choice": 2, "cell": {"a": 3.871, "c": 28.866}, "sites": [["Li", "8e", 0, 0.25, 0.2971], ["Li", "8e", 0, 0.25, 0.7705], ["Ra", "4a", 0, 0.75, 0.125], ["N", "8e", 0, 0.25, 0.052]], "relaxed_in": "r²SCAN", "starting_structure": "a guess, made by putting other elements into another crystal's structure, with its cell estimated from like compounds, by learned potentials and a fit to DFT's volumes"}, "values": {"electron_mass_mₑ": 0.27, "electron_masses_by_direction_mₑ": {"in the ab plane": 0.29, "along c": 0.23}, "electron_density_of_states_mass_mₑ": 0.26, "effective_density_of_conduction_states_at_300_K_per_cm3": 3.3e+18, "conduction_bottom_at": "Γ", "distance_to_the_next_conduction_band_eV": 1.04, "hole_mass_mₑ": 2.5, "hole_masses_by_direction_mₑ": {"in the ab plane": 4.0, "along c": 1.4}, "hole_density_of_states_mass_mₑ": 5.6, "effective_density_of_valence_states_at_300_K_per_cm3": 3.4e+20, "valence_top_at": "near k = (0.39, 0.39, 0)", "distance_to_the_next_valence_band_eV": 0.0}, "ground_state": {"method": "r²SCAN", "program": "dft", "energy_above_hull_meV_per_atom": 16, "magnetic_order": "none"}, "notes_on_the_results": {"notes": ["The gap of these bands, 0.55 eV, is well under HSE06's with spin–orbit coupling, 1.01, so a light band's mass is probably too light.", "The remaining notes are on the crystal's structure and ground state.", "At its size, the gap in r²SCAN is typically 20 to 40% too narrow, by our tests, and can be under half the real one."], "on_the_method": {"known_error": "These bands' gap is far from HSE06's, which our tests don't cover, and a light band's mass can then be off by a factor of two or more."}}, "run_times": {"this_property": ["r²SCAN single point with band energies, 2 runs (14 atoms, 128 k-points): 14 s (bands at 1 k-point) and 22 s (bands at 35 k-points) on 4 vCPUs (Intel Xeon).", "r²SCAN single point with band energies, 5 runs (14 atoms, 128 k-points): from 7 s (bands at 75 k-points) to 18 s (bands at 320 k-points) on 16 vCPUs, summing to 74 s.", "BoltzTraP2, band interpolation and Boltzmann transport (14 atoms, 5 bands, 476 irreducible k-points): 13 s on 4 vCPUs (AMD EPYC).", "Together these used 23 vCPU-minutes."]}}